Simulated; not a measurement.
{"title": "F dissolved in ZrB₂, between its sites and at its vacancies", "series": ["F in conducting borides, oxides and phosphides, at vacancies", "F in conducting borides, oxides and phosphides, between the sites", "Light impurities in ZrB₂, at B vacancies", "Light impurities in ZrB₂, at Zr vacancies", "Light impurities in ZrB₂, between the sites"], "method": "Plane-wave PAW DFT in VASP 6.6.1, in a neutral periodic cell of the ideal crystal, of fixed size, with no spin–orbit coupling. The supercells have no spin, though PBEsol tested the guest's main structures for a moment. The learned potentials PET-OMat-S 1.0 and PET-MAD-S 1.6 proposed structures and shaped the optimiser's steps, and give none of the values. r²SCAN relaxed them with quicker settings: a coarse 2×2×2 k-mesh, a smearing of 0.2 eV, a cutoff of 400 eV, and softer PAW datasets, some with fewer semicore shells. Those also gave the guest's force constants, by central differences with the host held still. Its final energies are single points at 500 eV, with the recommended or harder datasets, on a 5×5×4 mesh in the coarse mesh's density (Harris's energy), extrapolated from a smearing of 0.1 eV to none. For those each structure was given any symmetry that it had within 0.1 Å, and stretched to those datasets' lattice, which was relaxed at 800 eV. r²SCAN+rVV10, PBEsol and RPBE gave single points at those structures on the coarse mesh, stretched to each one's own lattice (for r²SCAN+rVV10 only to first order, by the pressure), and take r²SCAN's correction for the mesh and its force constants. Each relaxed its own gases and elements.", "search": "Each potential relaxed the guest from starts all over the crystal and within 2.8 Å of each vacancy, and shook the lowest forms. Forms with a neighbour of another element in the vacancy, and the guest at that neighbour's site, were also sought. r²SCAN screened the unlike low ones by single points, and relaxed the likeliest. A lower form can be missed, and the guest meets no other defect or guest. Twenty random cases were searched again, harder and from another seed but with the same potentials. They gave no lower interstitial, and one trap that was 0.04 eV lower. ", "definitions": "A solution energy is that of putting one guest atom in the crystal, in the lowest form found, and is positive where that costs energy. It's static unless it has the zero-point energies, of the guest and the gas alone. At a vacancy the guest may take the empty site or lie beside it, and the removed atom joins its own pure element (α-rhombohedral B; hexagonal close-packed Zr), so those energies are lower in a crystal that is poor in that element, and the sites are not for one equilibrium. A binding energy is that gained when an interstitial guest meets a vacancy that is already there. A solubility is the guests per host atom in equilibrium with 1 bar of each named gas, for an ideal gas and guests that don't meet. Above about −2 it only says how far the guest's activity must fall for the solution to be dilute, and any compound that the guest forms with the host would cap it. Values at a temperature count the guest's own harmonic vibrations and its equivalent places, but not the host's vibrations, expansion, melting or changes of phase, which can be worth a decade or two. A relaxation volume is the defect's swelling of the crystal at a fixed shape: the rise in the cell's pressure times its volume, over the bulk modulus for an even scaling of the perfect crystal. A free crystal's can differ much where the crystal is anisotropic or its atoms shift under pressure, and a small one even in sign. The strain energy is roughly what the even swelling would release, and hasn't been taken off.", "known_errors": "We found no sound measurement for this sort of guest and host, so these values are unchecked. In tests, a still finer mesh moved solution and binding energies by up to 0.07 eV (6%) in eight cases, harder datasets at 600 eV by up to 0.04 eV (1%) in six, and a self-consistent density moved five solution energies by up to 0.03 eV (1%). Seventeen metals' vacancies were within 3% of a second program's. The fine mesh's own correction can be 0.6 eV (20 to 60%), so the other methods, which borrow it, aren't wholly independent. The cell's size wasn't tested. Relaxation volumes come from the coarse mesh, and were up to 12% off for five interstitials, and probably about 20% for copper's vacancy, though one doubtful test gave 50%.", "host": {"name": "ZrB₂", "structure": "AlB₂ type", "space_group": "P6/mmm (191)", "r²SCAN lattice constants, Å": [3.168, 3.168, 3.551], "r²SCAN bulk modulus, under a uniform stretch with no relaxation, GPa": 243, "supercell": "192 sites, about 13 Å or more from their images", "formation energy, eV per atom": {"r²SCAN": -1.07, "r²SCAN+rVV10": -1.09, "PBEsol": -1.08, "RPBE": -0.99}, "r²SCAN mean Bader charges, e": {"Zr": 1.62, "B": -0.81}}, "forms": {"as an interstitial": {"solution energy, eV": {"from F₂ gas": {"static": {"r²SCAN": 2.64, "r²SCAN+rVV10": 2.56, "PBEsol": 2.9, "RPBE": 3.25}, "with zero-point energies": {"r²SCAN": 2.71, "r²SCAN+rVV10": 2.62, "PBEsol": 2.96, "RPBE": 3.32}}, "from HF, leaving H₂": {"static": {"r²SCAN": 5.47, "r²SCAN+rVV10": 5.38, "PBEsol": 5.7, "RPBE": 5.95}, "with zero-point energies": {"r²SCAN": 5.45, "r²SCAN+rVV10": 5.36, "PBEsol": 5.68, "RPBE": 5.93}}}, "agreement": "r²SCAN, r²SCAN+rVV10, PBEsol and RPBE put the static solution energy from F₂ gas from 2.56 to 3.25 eV, a spread of 26% of r²SCAN's value.", "log₁₀ of the solubility in this form": {"under F₂": {"100 °C": {"r²SCAN": -41.2, "r²SCAN+rVV10": -40.0, "PBEsol": -44.6, "RPBE": -49.4}, "400 °C": {"r²SCAN": -25.0, "r²SCAN+rVV10": -24.4, "PBEsol": -26.9, "RPBE": -29.6}, "800 °C": {"r²SCAN": -17.5, "r²SCAN+rVV10": -17.1, "PBEsol": -18.6, "RPBE": -20.3}}, "under HF and H₂": {"100 °C": {"r²SCAN": -78.6, "r²SCAN+rVV10": -77.4, "PBEsol": -81.7, "RPBE": -85.1}, "400 °C": {"r²SCAN": -45.9, "r²SCAN+rVV10": -45.2, "PBEsol": -47.6, "RPBE": -49.5}, "800 °C": {"r²SCAN": -30.7, "r²SCAN+rVV10": -30.2, "PBEsol": -31.7, "RPBE": -32.9}}}, "r²SCAN's lowest form": {"form": "The guest lies 1.78 Å from the nearest site, which is one of B.", "guest's nearest atoms' distances, Å": {"Zr": [2.0, 2.0, 2.0], "B": [2.05, 2.05, 2.6, 2.6, 2.6, 2.6, 2.6, 2.6]}, "guest's Bader charge, e": -0.86, "guest's Bader volume, Å³": 7.0, "quanta of the guest's vibrations, meV": [36, 76, 76], "relaxation volume, Å³": 12.2, "strain energy of the fixed cell, eV": 0.06, "atoms around the guest (x y z from it, Å)": "Zr 0.00 -2.00 0.00; Zr -1.74 1.00 0.00; Zr 1.74 1.00 0.00; B 0.00 0.00 -2.05; B 0.00 0.00 2.05; B -1.60 -0.92 -1.84; B 0.00 1.84 -1.84; B 1.60 -0.92 -1.84; B -1.60 -0.92 1.84; B 0.00 1.84 1.84; B 1.60 -0.92 1.84"}}, "at the B vacancy": {"lone vacancy's formation energy, eV": {"r²SCAN": 3.21, "r²SCAN+rVV10": 3.28, "PBEsol": 3.37, "RPBE": 3.08}, "solution energy, with the making of the vacancy, eV": {"from F₂ gas": {"static": {"r²SCAN": 2.5, "r²SCAN+rVV10": 2.48, "PBEsol": 2.88, "RPBE": 3.04}, "with zero-point energies": {"r²SCAN": 2.55, "r²SCAN+rVV10": 2.53, "PBEsol": 2.93, "RPBE": 3.09}}, "from HF, leaving H₂": {"static": {"r²SCAN": 5.33, "r²SCAN+rVV10": 5.3, "PBEsol": 5.68, "RPBE": 5.73}, "with zero-point energies": {"r²SCAN": 5.3, "r²SCAN+rVV10": 5.27, "PBEsol": 5.65, "RPBE": 5.71}}}, "binding energy, eV": {"static": {"r²SCAN": 3.35, "r²SCAN+rVV10": 3.36, "PBEsol": 3.39, "RPBE": 3.29}, "with zero-point energies": {"r²SCAN": 3.36, "r²SCAN+rVV10": 3.37, "PBEsol": 3.39, "RPBE": 3.3}}, "agreement": "r²SCAN, r²SCAN+rVV10, PBEsol and RPBE put the static binding energy from 3.29 to 3.39 eV, a spread of 3% of r²SCAN's value.", "log₁₀ of the vacancies per host atom that would trap half of the guests": {"100 °C": {"r²SCAN": -45.9, "r²SCAN+rVV10": -46.0, "PBEsol": -46.3, "RPBE": -45.0}, "400 °C": {"r²SCAN": -25.7, "r²SCAN+rVV10": -25.7, "PBEsol": -25.9, "RPBE": -25.2}, "800 °C": {"r²SCAN": -16.3, "r²SCAN+rVV10": -16.4, "PBEsol": -16.5, "RPBE": -16.0}}, "in r²SCAN": {"form": "The guest lies 1.05 Å from the nearest site, which is one of B. Site with no atom of its own within 0.7 Å: B (1.1 Å from the guest).", "guest's nearest atoms' distances, Å": {"Zr": [2.05, 2.05, 2.05], "B": [2.36, 2.36, 2.36, 2.59]}, "guest's Bader charge, e": -0.84, "guest's Bader volume, Å³": 7.9, "quanta of the guest's vibrations, meV": [42, 65, 65], "relaxation volume, Å³": 9.3, "strain energy of the fixed cell, eV": 0.03, "atoms around the guest (x y z from it, Å)": "Zr 0.00 1.91 -0.74; Zr 1.66 -0.96 -0.74; Zr -1.66 -0.96 -0.74; B -1.77 1.02 1.17; B 0.00 -2.05 1.17; B 1.77 1.02 1.17; B 0.00 0.00 -2.59; B -1.57 0.91 -2.49; B 0.00 -1.82 -2.49; B 1.57 0.91 -2.49; Zr 0.00 1.83 2.80; Zr 1.58 -0.91 2.80; Zr -1.58 -0.91 2.80; B 1.58 -2.77 1.06; B -1.61 2.76 1.06; B -3.19 0.02 1.06; B -1.58 -2.77 1.06; B 3.19 0.02 1.06; B 1.61 2.76 1.06"}}, "at the Zr vacancy": {"lone vacancy's formation energy, eV": {"r²SCAN": 5.21, "r²SCAN+rVV10": 5.39, "PBEsol": 5.7, "RPBE": 5.0}, "solution energy, with the making of the vacancy, eV": {"from F₂ gas": {"static": {"r²SCAN": 4.79, "r²SCAN+rVV10": 4.85, "PBEsol": 5.3, "RPBE": 5.08}, "with zero-point energies": {"r²SCAN": 4.83, "r²SCAN+rVV10": 4.89, "PBEsol": 5.34, "RPBE": 5.11}}, "from HF, leaving H₂": {"static": {"r²SCAN": 7.62, "r²SCAN+rVV10": 7.67, "PBEsol": 8.1, "RPBE": 7.77}, "with zero-point energies": {"r²SCAN": 7.57, "r²SCAN+rVV10": 7.62, "PBEsol": 8.05, "RPBE": 7.73}}}, "binding energy, eV": {"static": {"r²SCAN": 3.06, "r²SCAN+rVV10": 3.1, "PBEsol": 3.3, "RPBE": 3.17}, "with zero-point energies": {"r²SCAN": 3.09, "r²SCAN+rVV10": 3.13, "PBEsol": 3.33, "RPBE": 3.2}}, "agreement": "r²SCAN, r²SCAN+rVV10, PBEsol and RPBE put the static binding energy from 3.06 to 3.30 eV, a spread of 8% of r²SCAN's value.", "log₁₀ of the vacancies per host atom that would trap half of the guests": {"100 °C": {"r²SCAN": -43.1, "r²SCAN+rVV10": -43.6, "PBEsol": -46.3, "RPBE": -44.6}, "400 °C": {"r²SCAN": -24.6, "r²SCAN+rVV10": -24.8, "PBEsol": -26.3, "RPBE": -25.4}, "800 °C": {"r²SCAN": -16.0, "r²SCAN+rVV10": -16.2, "PBEsol": -17.1, "RPBE": -16.5}}, "in r²SCAN": {"form": "The guest lies 1.24 Å from the nearest site, which is one of Zr. Site with no atom of its own within 0.7 Å: Zr (1.2 Å from the guest).", "guest's nearest atoms' distances, Å": {"B": [1.6]}, "guest's Bader charge, e": -0.85, "guest's Bader volume, Å³": 9.3, "quanta of the guest's vibrations, meV": [43, 48, 48], "relaxation volume, Å³": 0.9, "strain energy of the fixed cell, eV": 0.0, "atoms around the guest (x y z from it, Å)": "B -0.46 0.27 1.51; Zr -0.51 2.14 -0.35; Zr -2.11 -0.63 -0.35; B -0.55 -1.62 1.61; B 1.12 1.29 1.61; B -0.56 0.32 -2.27; B -0.55 -1.51 -2.15; B 1.03 1.23 -2.15; B -2.10 1.21 1.45; B 1.03 -2.41 1.46; B 2.60 0.32 1.46; B -2.11 1.22 -2.12; B 2.59 -1.50 1.45; B 1.02 -2.39 -2.09; B 2.58 0.31 -2.09; Zr -0.53 -3.32 -0.32; Zr 2.61 2.12 -0.32; Zr 1.05 -0.60 3.26"}}}, "run_times": ["a perfect crystal, relaxed in r²SCAN in VASP, 4 runs (2 to 12 atoms): 45 to 417 s each on 32 vCPUs (AMD EPYC, Intel Xeon).", "a perfect crystal, relaxed in PBEsol in VASP, 3 runs (2 to 12 atoms): 96 to 209 s each on 32 vCPUs (AMD EPYC, Intel Xeon).", "a perfect crystal, relaxed in RPBE in VASP, 3 runs (2 to 12 atoms): 82 to 324 s each on 32 vCPUs (AMD EPYC).", "a perfect crystal, relaxed in r²SCAN+rVV10 in VASP, 3 runs (2 to 12 atoms): 112 to 400 s each on 32 vCPUs (AMD EPYC, Intel Xeon).", "a reference gas, relaxed in r²SCAN in VASP, with its vibrations, 3 runs (2 atoms): 197 to 355 s each on 16 vCPUs (AMD EPYC, Intel Xeon).", "a reference gas, relaxed in PBEsol in VASP, with its vibrations, 3 runs (2 atoms): 142 to 195 s each on 16 vCPUs (AMD EPYC, Intel Xeon).", "a reference gas, relaxed in RPBE in VASP, with its vibrations, 3 runs (2 atoms): 90 to 153 s each on 16 vCPUs (AMD EPYC).", "a reference gas, relaxed in r²SCAN+rVV10 in VASP, with its vibrations, 3 runs (2 atoms): 550 to 829 s each on 16 vCPUs (AMD EPYC).", "single points in r²SCAN and r²SCAN+rVV10 in VASP, with Bader charges by critic2, and r²SCAN's levels on the fine mesh, 9 runs (191 to 193 atoms): 2,973 to 11,399 s each on 32 vCPUs (AMD EPYC, Intel Xeon).", "a PBEsol single point in VASP, on the coarse mesh, 9 runs (191 to 193 atoms): 937 to 1,440 s each on 16 vCPUs (AMD EPYC, Intel Xeon).", "a RPBE single point in VASP, on the coarse mesh, 9 runs (191 to 193 atoms): 996 to 2,047 s each on 16 vCPUs (AMD EPYC, Intel Xeon).", "a search for forms and paths with the learned potential PET-OMat-S 1.0, which only proposes structures (193 atoms): 2,667 s on 8 vCPUs (AMD EPYC).", "a search for forms and paths with the learned potential PET-MAD-S 1.6, which only proposes structures (193 atoms): 1,804 s on 8 vCPUs (AMD EPYC).", "the choice of the next runs, with any further paths from the learned potential PET-OMat-S 1.0, 5 runs: 2 to 3 s each on 4 vCPUs (AMD EPYC, Intel Xeon).", "a r²SCAN single point in VASP, to screen a proposed structure, 12 runs (192 to 193 atoms): 868 to 1,631 s each on 16 vCPUs (AMD EPYC, Intel Xeon).", "a r²SCAN relaxation in VASP, with the guest's force constants, 6 runs (192 to 193 atoms): 2,937 to 12,408 s each on 32 vCPUs (AMD EPYC, Intel Xeon).", "a r²SCAN search for a saddle in VASP, with the guest's force constants and a descent to its ends, 4 runs (193 atoms): 3,691 to 10,040 s each on 32 vCPUs (AMD EPYC, Intel Xeon).", "PBEsol single points in VASP, with and without spin, 4 runs (192 to 193 atoms): 2,199 to 3,545 s each on 16 vCPUs (AMD EPYC).", "a search for single sites' forms with the learned potential PET-MAD-S 1.6, which only proposes structures, 2 runs (191 atoms): 997 to 1,148 s each on 4 vCPUs (AMD EPYC).", "a search for single sites' forms with the learned potential PET-OMat-S 1.0, which only proposes structures, 2 runs (191 atoms): 762 to 836 s each on 4 vCPUs (AMD EPYC).", "a r²SCAN relaxation in VASP, 2 runs (191 atoms): 1,220 to 1,252 s each on 32 vCPUs (Intel Xeon).", "a search for the guest's forms at a vacancy with the learned potential PET-OMat-S 1.0, which only proposes structures, 4 runs (192 atoms): 279 to 646 s each on 8 vCPUs (AMD EPYC, Intel Xeon).", "a search for the guest's forms at a vacancy with the learned potential PET-MAD-S 1.6, which only proposes structures, 2 runs (192 atoms): 561 to 567 s each on 8 vCPUs (AMD EPYC)."]}